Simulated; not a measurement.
{"property": "nucleation of a metal on a surface: a small cluster, flat against heaped", "metal": "Mo", "atoms": 4, "substrate": "TiN(111), with a full layer of O in the places of the next N, and H on one O in three", "series": ["Mo clusters on TiN(111), with a full layer of O in the places of the next N, and H on one O in three, by the number of atoms", "Clusters of 4 atoms on TiN(111), with a full layer of O in the places of the next N, and H on one O in three, by the metal", "Clusters of 4 Mo atoms, by the substrate"], "slab": "The slab was cut from the bulk crystal, with 7 atomic layers, of which 4 are Ti. The lowest 3 are held at the bulk's places. A held layer of O covers its back. Its cell has 112 atoms. The full, ordered layer is an idealised ending.", "method": "Plane-wave PAW DFT, with a dipole correction, a 3×3 k-mesh and 0.15 eV of Gaussian smearing, from which the energies are extrapolated to none. r²SCAN+rVV10 (cutoff 570 eV) chose the structures. RPBE (510 eV) and PBEsol (510 eV) relaxed those again wherever they give a value, with no wider search. All are on r²SCAN+rVV10's lattice. In the DFT code each final energy had a search for lower electronic states with collinear spins, which doesn't try every magnetic order. There is no spin–orbit, zero-point or thermal term, and no vibrations were calculated. The free atom is in each method's lowest state, which needn't be the real atom's.", "search": "The learned potentials PET-MAD-S v1.6.0 and PET-OMat-S v1.0.0 (with D3) and a third one relaxed 490 random, grown and altered starts, and any that split or came within 4.3 Å of its periodic image was dropped. r²SCAN+rVV10 at 450 eV on a 2×2 k-mesh shifted off Γ began to relax 21 of their low structures, and went on with 8, of which 4 had the full settings. A potential also chose some of the relaxations' steps, but every structure here ends on DFT's own forces (at most 0.06 eV/Å, or 0.08 in the other relaxed methods).", "definitions": "A cluster is heaped if an atom sits on top of others, or stands over 1.2 Å above one and clearly further from the slab, so an upright one counts. Any other is called flat, and can be tilted, puckered or even three-dimensional. Either may be a saddle. One under which a bond of the slab has parted counts apart, as reacted. Reactions, alloying and defects weren't searched for. But for their difference, the energies are of the lower of flat and heaped, and a positive binding is a gain.", "known_errors": "This method missed our own marks against measurements. In r²SCAN+rVV10, dimers' binding on metals had a median error of 47% (0.09 eV; always guessing the measured median gives 34%), too strong in 6 of 14, with the right sign in 10 of 11 changes over 0.1 eV. Lone atoms' binding, nearly all on metals, had a median error of 26% (0.53 eV; always guessing the measured median gives 15%), too strong in 21 of 26, with the right sign in 48 of 62 changes over 0.1 eV. Whether the flat cluster of six is the lower gave the observed wetting in 50 of 59 pairs, and wrongly said 'wets' in 9 and 'does not wet' in 0, while guessing that metals alone are wetted gets 50. No nitride, silica or passivated face was among these. A search of twice the effort from another seed, on 25 random pairs of this sort, ended over 0.1 eV lower for 8 of 129 structures and as much higher for 1 (by at most 1.2 eV, or 11% of that one's binding against free atoms). It found 6 forms that the first hadn't, and missed 3. With a denser mesh (and a metal one layer thicker) or a wider sheet, the binding per atom of 12 clusters of four against free atoms moved by at most 0.09 eV (2%). Heaped less flat moved by at most 0.11 eV (10% of its mean size), but for one case whose new search missed the lowest heap, by 2.0 eV.", "doubts": ["Some of these results are doubtful; see the notes after them."], "energies_eV": {"heaped less flat, for the whole cluster (positive if flat is lower)": {"r²SCAN+rVV10": -0.47, "RPBE": -0.44}, "binding per atom, against lone adatoms": {"r²SCAN+rVV10": 1.61, "RPBE": 1.6, "PBEsol": 1.33}, "binding of the last atom, against a lone adatom": {"r²SCAN+rVV10": 2.75, "RPBE": 2.37, "PBEsol": 2.28}, "energy per atom over the bulk metal": {"r²SCAN+rVV10": 3.12, "RPBE": 2.89, "PBEsol": 3.22}, "binding per atom, against free atoms": {"r²SCAN+rVV10": 2.87, "RPBE": 2.76, "PBEsol": 3.9}, "binding against two clusters, of 2 and 2 atoms": {"r²SCAN+rVV10": 2.21, "RPBE": 2.23, "PBEsol": 2.61}}, "agreement_on_the_sign": {"heaped less flat, for the whole cluster (positive if flat is lower)": "all 2 methods agree", "binding per atom, against lone adatoms": "all 3 methods agree"}, "changes_of_form": ["In PBEsol the flat cluster reacted with the surface."], "reacted_over_the_lowest_intact_in_r²SCAN+rVV10_eV": -2.21, "structures_in_r²SCAN+rVV10": {"surface_cell_ang": [[10.35, 0.0], [-5.17, 8.96]], "flat": {"shape": "planar", "raised_atoms": 0, "distances_between_neighbours_ang": [2.26, 2.27, 2.3, 2.32, 2.67], "each_atom's_nearest_in_the_slab_ang": ["O 2.17", "O 2.10", "O 2.09", "O 2.06"], "heights_over_the_clean_slab's_highest_atom_but_H_ang": [2.28, 1.99, 1.96, 1.96], "largest_move_of_a_slab_atom_but_H_ang": 0.63, "bader_charge_e": 1.51, "atoms'_Hirshfeld_moments_muB": [0.9, -1.9, -1.8, 1.0], "moment_of_the_cell_muB": -1.9, "work_function_eV": 4.21, "binding_within_the_cluster_lifted_off_and_frozen_eV": 7.41, "binding_of_that_frozen_cluster_to_the_slab_eV": 3.58, "distance_to_its_periodic_image_ang": 6.6, "atoms_from_its_middle_ang": ["Mo 0.00 1.30 0.23", "Mo -1.85 0.01 -0.06", "Mo 1.85 0.04 -0.09", "Mo 0.00 -1.35 -0.09"], "nearest_slab_atoms_ang": ["O 0.01 -1.31 -2.15", "O 2.60 0.26 -2.03", "O -2.57 0.27 -2.01", "O -0.19 2.26 -1.71", "H -0.63 3.09 -1.42", "H -2.64 -2.76 -1.07", "H 2.64 -2.79 -1.09", "Ti 0.92 0.19 -3.24", "Ti -1.71 -1.18 -3.23"]}, "heaped": {"shape": "planar", "raised_atoms": 1, "distances_between_neighbours_ang": [2.3, 2.31, 2.31, 2.32, 2.72], "each_atom's_nearest_in_the_slab_ang": ["O 2.13", "O 1.99", "H 2.28", "O 2.13"], "heights_over_the_clean_slab's_highest_atom_but_H_ang": [2.07, 1.86, 3.1, 2.07], "largest_move_of_a_slab_atom_but_H_ang": 0.2, "bader_charge_e": 1.28, "atoms'_Hirshfeld_moments_muB": [1.9, -1.0, -1.1, 1.9], "moment_of_the_cell_muB": 1.7, "work_function_eV": 3.41, "binding_within_the_cluster_lifted_off_and_frozen_eV": 7.41, "binding_of_that_frozen_cluster_to_the_slab_eV": 4.06, "distance_to_its_periodic_image_ang": 6.7, "atoms_from_its_middle_ang": ["Mo 0.80 1.62 -0.21", "Mo 1.15 -0.65 -0.41", "Mo -0.96 0.54 0.82", "Mo -0.99 -1.51 -0.20"], "nearest_slab_atoms_ang": ["O 1.04 -0.59 -2.40", "O 0.96 2.38 -2.19", "O -1.57 -2.02 -2.19", "H -1.53 0.88 -1.36", "H 1.03 -3.62 -1.30", "H 3.65 0.97 -1.29", "O -1.61 0.94 -2.36", "O 3.57 -2.04 -2.34"]}, "reacted": {"shape": "planar", "distances_between_neighbours_ang": [2.28, 2.29, 2.29, 2.31, 2.69], "each_atom's_nearest_in_the_slab_ang": ["H 1.95, O 2.04", "O 2.08", "O 2.03", "H 1.87, O 2.10"], "heights_over_the_clean_slab's_highest_atom_but_H_ang": [1.92, 2.01, 1.9, 2.01], "slab_bonds_parted": {"H–O": 1}, "largest_move_of_a_slab_atom_but_H_ang": 0.17, "bader_charge_e": 2.01, "atoms'_Hirshfeld_moments_muB": [-0.8, 0.2, -1.0, 0.8], "moment_of_the_cell_muB": -0.9, "work_function_eV": 4.16, "distance_to_its_periodic_image_ang": 6.6, "atoms_from_its_middle_ang": ["Mo -0.03 1.35 -0.04", "Mo -1.85 -0.02 0.05", "Mo 0.02 -1.34 -0.06", "Mo 1.86 0.01 0.05"], "nearest_slab_atoms_ang": ["H 1.31 1.20 1.38", "O 0.05 -1.63 -2.06", "O 0.01 1.52 -2.07", "O -2.50 -0.06 -1.92", "O 2.62 -0.08 -1.91", "H -2.58 2.84 -1.00", "H 2.62 2.89 -1.00", "Ti 0.91 -0.05 -3.14"]}}, "lone_adatom": {"binding_against_the_free_atom_eV": {"r²SCAN+rVV10": 1.26, "RPBE": 1.15, "PBEsol": 2.57}, "in_r²SCAN+rVV10": {"each_atom's_nearest_in_the_slab_ang": ["O 2.01, O 2.02, O 2.09"], "heights_over_the_clean_slab's_highest_atom_but_H_ang": [0.78], "largest_move_of_a_slab_atom_but_H_ang": 0.86, "bader_charge_e": 0.85, "atoms'_Hirshfeld_moments_muB": [1.0], "moment_of_the_cell_muB": 1.0, "work_function_eV": 3.11}}, "free_atom's_unpaired_electrons": {"r²SCAN+rVV10": 6.0, "RPBE": 6.0, "PBEsol": 6.0}, "bulk_metal_cohesive_energy_eV": {"r²SCAN+rVV10": 5.99, "RPBE": 5.65, "PBEsol": 7.12}, "clean_slab_in_r²SCAN+rVV10": {"work_function_eV": 3.55}, "other_runs": "Those of the lone adatom, the clean slab and the other references are in this pair's record of two atoms, and each smaller cluster's in its own.", "notes_on_the_results": {"doubts": ["With 1, 3 and 4 Mo a reacted structure lies lower in r²SCAN+rVV10, so the intact ones that the energies use are only metastable."]}, "run_times": ["relaxations with a learned potential, and not DFT, 5 runs (116 atoms): 1 to 21 s each on one shared H100.", "search for a cluster's structures on the learned potential PET-MAD-S v1.6.0 (116 atoms): 1,057 s on 8 vCPUs (AMD EPYC).", "search for a cluster's structures on the learned potential PET-OMat-S v1.0.0 (116 atoms): 1,028 s on 8 vCPUs (AMD EPYC).", "r²SCAN+rVV10 points of a first look at a cluster, in the DFT code, 8 runs (116 atoms): 183 to 399 s each on 16 vCPUs (AMD EPYC, AMD EPYC 9755, Intel Xeon, Intel Xeon Platinum 8488C).", "r²SCAN+rVV10 points of a first look at a cluster (first steps chosen on PET-OMat-S v1.0.0, corrected to them), in the DFT code, 5 runs (116 atoms): 146 to 398 s each on 16 vCPUs (AMD EPYC, Intel Xeon, Intel Xeon Platinum 8488C).", "r²SCAN+rVV10 points of a first look at a cluster (first steps chosen on PET-MAD-S v1.6.0, corrected to them), in the DFT code, 8 runs (116 atoms): 204 to 643 s each on 16 vCPUs (AMD EPYC, AMD EPYC 9755, Intel Xeon, Intel Xeon Platinum 8488C).", "r²SCAN+rVV10 points that relax a cluster (first steps chosen on PET-MAD-S v1.6.0, corrected to them), in the DFT code, 5 runs (116 atoms): 406 to 1,481 s each on 16 vCPUs (AMD EPYC 9755, Intel Xeon, Intel Xeon 6975P-C).", "r²SCAN+rVV10 points that relax a cluster (first steps chosen on PET-OMat-S v1.0.0, corrected to them), in the DFT code (116 atoms): 2,610 s on 16 vCPUs (AMD EPYC).", "r²SCAN+rVV10 points that relax a cluster, with the search for lower states (first steps chosen on PET-MAD-S v1.6.0, corrected to them), in the DFT code, 3 runs (116 atoms): 1,313 to 2,006 s each on 32 vCPUs (AMD EPYC 9755, Intel Xeon).", "r²SCAN+rVV10 points that relax a cluster, with the search for lower states, in the DFT code (116 atoms): 3,213 s on 32 vCPUs (AMD EPYC 9755).", "RPBE points that relax a cluster, with the search for lower states (first steps chosen on PET-MAD-S v1.6.0, corrected to them), in the DFT code, 2 runs (116 atoms): 652 to 804 s each on 32 vCPUs (Intel Xeon).", "PBEsol points that relax a cluster, with the search for lower states (first steps chosen on PET-MAD-S v1.6.0, corrected to them), in the DFT code, 2 runs (116 atoms): 622 to 2,277 s each on 32 vCPUs (Intel Xeon).", "r²SCAN+rVV10 single points of a cluster lifted off its slab, with the search for lower states, in the DFT code, 2 runs (4 atoms): 345 to 498 s each on 8 vCPUs (AMD EPYC, AMD EPYC 9755)."]}